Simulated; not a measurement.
{"formula": "Y2Pt9Al", "space_group": "Cmmm", "property": "orbital make-up of the electronic states", "method": {"name": "r²SCAN, with Löwdin's projections of the states", "program": "our DFT code", "known_error": "In our tests on 61 crystals, our DFT code and VASP agreed within 0.05 eV on a centre and 1 point on a share nine times in ten, but another choice of orbitals often changes a share by 10 to 60% of itself, and typically moves a centre by 0.1 eV, or by 0.3 for an early metal's d and 0.7 for a metal's p."}, "notes": ["Our DFT code projects the states on free atoms' orbitals, made orthogonal by Löwdin's method, and our own script averages over energy, so counts and shares are approximate.", "A shell's centre is the mean energy of the middle 80% of its filled states, over all its element's atoms, and its marks are the means around their 10% and 90% points. Its count includes its share of the bonds, so a formally empty shell has one too.", "Energies are from the Fermi level, and states are counted down to −12 eV, or −17 for Y 4d and Al 3p. A shell may have gaps between its marks, so its centre is a mean and needn't be a level. Weight in a distant band can pull a mark far out, and the centre too.", "Densities of states are of both spins, and are converged to about 5%, except beside narrow peaks and in dips. Those at the Fermi level are averaged over about 0.1 eV, so beside a steep edge they take in its tail.", "The rest of the states lies in shells that aren't named, such as most elements' outer s, or in no orbital, as between the atoms. Most metals' empty p shells aren't projected on, so their neighbours' counts and shares take in part of that weight.", "The d shell of Y is wide enough to take in part of the neighbours' states, so its weight in the filled states and at the Fermi level can be too high.", "These states are calculated without spin–orbit coupling, which would split Pt 5d."], "structure": {"cell": {"a": 5.392, "b": 8.938, "c": 8.881}, "sites": [["Y", "4k", 0, 0, 0.2324], ["Pt", "2b", 0.5, 0, 0], ["Pt", "4e", 0.25, 0.25, 0], ["Pt", "4f", 0.25, 0.25, 0.5], ["Pt", "8n", 0, 0.3372, 0.2549], ["Al", "2c", 0.5, 0, 0.5]], "relaxed_in": "r²SCAN", "starting_structure": "a guess, made by putting other elements into a known structure and scaling its cell"}, "values": {"filled_shells": {"Y 4d": {"electrons_per_atom": 1.9, "centre_eV": -3.23, "lower_mark_eV": -6.3, "upper_mark_eV": -0.7}, "Pt 5d": {"electrons_per_atom": 9.0, "centre_eV": -3.46, "lower_mark_eV": -5.9, "upper_mark_eV": -1.1}, "Al 3p": {"electrons_per_atom": 2.2, "centre_eV": -4.34, "lower_mark_eV": -7.3, "upper_mark_eV": -1.0}}, "states_at_the_fermi_level_per_eV_per_atom": 0.49, "mean_states_per_eV_per_atom_in_ranges_from_the_fermi_level": {"−1.5 to 0 eV": 0.85, "−0.3 to 0 eV": 0.45, "0 to 0.3 eV": 0.52, "0 to 1.5 eV": 0.43}, "shares_at_the_fermi_level_percent": {"Pt 5d": 67, "Y 4d": 11, "Al 3p": 4, "the rest": 18}, "states_at_the_fermi_level_per_eV_per_atom_of_its_element": {"Y 4d": 0.32, "Pt 5d": 0.44, "Al 3p": 0.24}}, "ground_state": {"method": "r²SCAN", "program": "our DFT code", "energy_above_hull_meV_per_atom": 43, "magnetic_order": "none"}, "notes_on_the_results": {"notes": ["Within 1.5 eV of the Fermi level the density of states, per eV and atom and averaged over about 0.1 eV, is highest (1.57) at the lower end of that range. Within 1.5 eV of the Fermi level it is lowest (0.32) at +0.50 eV."]}, "run_times": {"this_property": ["Our DFT code, r²SCAN single point with density of states (12 atoms, 256 k-points, 1,568-point k-mesh for the density of states): 47 s on 16 vCPUs (Intel Xeon)."]}}